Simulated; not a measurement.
{"formula": "AsOF3", "space_group": "P1", "property": "Bader charges", "method": {"name": "r²SCAN+rVV10, with Bader's analysis of the density", "program": "our DFT code", "known_error": "In our tests on over 100 crystals, our DFT code's and VASP's mean charges of an element differed by 0.01 e in the median, and by about 0.3 e at most, in perchlorates, where our DFT code's match a calculation with all the electrons."}, "notes": ["Sites are numbered by element in the order of the structure's list, and are given only where an element's atoms differ by 0.05 e or more.", "A Bader charge is not an oxidation state: in a salt it's usually smaller, and in an alloy it also counts how the atoms share the space.", "Our own script averages the atoms' charges, and gives any maximum of the density on a bond between two like atoms of a non-metal or metalloid to those atoms.", "The remaining notes are on the crystal's structure and ground state.", "The gap of a halide in r²SCAN+rVV10 is typically 25 to 35% too narrow, by our tests."], "caution": "The crystal's structure or ground state is in some doubt; see the notes after the results.", "values": {"mean_charges_e": {"As": 3.1, "O": -1.12, "F": -0.66}, "charges_of_unlike_sites_e": {"As1": 3.18, "As2": 3.01, "F1": -0.66, "F2": -0.67, "F3": -0.62, "F4": -0.62, "F5": -0.69, "F6": -0.69}, "mean_basin_volumes_Å3": {"As": 6.2, "O": 14.2, "F": 14.4}}, "structure": {"cell": {"a": 5.243, "b": 5.217, "c": 5.27, "alpha": 87.98, "beta": 89.53, "gamma": 118.24}, "sites": [["As", "1a", 0, 0, 0], ["As", "1a", 0.4631, 0.8789, 0.6945], ["O", "1a", 0.1859, 0.7917, 0.8968], ["O", "1a", 0.6999, 0.7674, 0.7862], ["F", "1a", -0.1579, 0.7373, 0.237], ["F", "1a", 0.2812, 0.2141, 0.1847], ["F", "1a", 0.6341, 0.2287, 0.5958], ["F", "1a", 0.3281, 0.7146, 0.4262], ["F", "1a", 0.7966, 0.168, 0.0846], ["F", "1a", 1.1552, 0.2447, 0.7416]], "relaxed_in": "r²SCAN+rVV10", "starting_structure": "a guess, made by putting other elements into another crystal's structure, and relaxing or resizing it with learned potentials"}, "ground_state": {"method": "r²SCAN+rVV10", "program": "our DFT code", "energy_above_hull_meV_per_atom": 6, "magnetic_order": "none"}, "notes_on_the_results": {"notes": ["The remaining notes are on the crystal's structure and ground state.", "The crystal's relaxation moved far from the starting structure.", "The crystal lies 6 meV per atom above another structure of this formula, one from our own calculations in space group P-1, made of separate As₄O₄F₁₂ molecules."]}, "run_times": {"this_property": ["Our DFT code, r²SCAN+rVV10 single point with Bader charges (10 atoms, 7×7×7 k-mesh): 15 s on 16 vCPUs (AMD EPYC)."]}}